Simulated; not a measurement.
{"material": "R-3m Sb(0001) on P6₃/mmc LaSeF(0001)", "family": "metals on semiconductors and insulators", "design": {"substrate": "LaSeF", "film": "Sb", "fit": 1}, "method": "One abrupt interface between two stoichiometric slabs in vacuum, at 0 K, with the film strained to the substrate. Indices are on the axes of each space group's standard setting. Each crystal was relaxed beforehand in r²SCAN+rVV10 in VASP. The learned potential PET-MAD ranked its faces and endings, and with D3 chose the arrangement, and but for magnetic metals and some other magnets set the film's thinning and inner displacements and each slab's far face, which DFT holds as they are. r²SCAN+rVV10 in our DFT code (PAW, 480 eV, dipole correction) relaxed up to 6 Å on each side of the interface, and the same atoms of each slab alone, for up to three pairs of endings. The values are those of the pair with the highest work of separation less the cost of its two cuts, which is the potential's less what the bare slabs gain in DFT. Band edges are those of the unstrained bulk crystals in HSE06, plus any spin–orbit shift from r²SCAN in VASP, lined up by the atoms' potentials in each slab's middle, and followed to the interface along any field there.", "check_against_measurements": {"summary": "The barriers were compared with published measurements on 249 pairs, whatever face was measured and with a pair's two barriers related by its measured gap, and were 0.45 eV off for electrons and 0.53 for holes (root mean square), with the largest misses on wide gaps. Their differences between two substrates under one metal beat predicting none, though for electrons only narrowly without the gaps of over 5 eV, but those between two metals on one substrate didn't: they were 0.44 eV off against 0.38, though 70% of those measured at 0.2 eV or more had the right sign. The works were compared with those of 62 pairs, mostly from liquid drops on ceramics or glass and then raised by 28% (the median by which the solid metals' calculated surface energies exceed their liquids' measured surface tensions), and were 0.76 J/m² too high on average, most of all on nitrides, SiC and diamond, and their differences were worse than predicting none (1.04 against 0.54 J/m²). The dipole is unchecked. Where two metals' barriers were calculated to differ by 0.65 eV or more, the measured difference was typically a third of that, so a ranking of metals is the calculation's, and may not hold in real contacts. The 25 electron barriers that were calculated at 0.6 eV or less, with 1.5 eV or more for holes, were 0.5 eV too low on average. About a fifth of the library was added after this comparison: most of its magnets, ordered alloys and semimetals, every crystal of over 24 atoms, and those with Pr, Nd or a noble gas. Eleven electron barriers with those metals, seven of them Cr's, were then 0.77 eV off, or 0.43 without Cr on BN, which was 2.2 eV too low. Three more were stopped unfinished.", "properties": {"electron barrier": {"bar": "missed, with an error in a change of substrate of 0.63 eV, against a bar of 0.40 and 1.31 for predicting no change", "least_change_taken_as_resolved": "0.65 eV"}, "hole barrier": {"bar": "missed, with an error in a change of substrate of 0.80 eV, against a bar of 0.40 and 1.71 for predicting no change", "least_change_taken_as_resolved": "0.8 eV"}}, "failed": {"a barrier's change between two metals on one substrate": "an error of 0.44 eV, against a bar of 0.40 and 0.38 for predicting no change", "work of separation": "an error in a change of 1.04 J/m², against a bar of 0.45 and 0.54 for predicting no change"}}, "known_limit": "Against measurements of liquid metals on crystals with a gap, this method's works of separation did worse than predicting no change. They are those of ideal, clean faces, and can be many times the measured ones, above all on diamond, SiC and nitrides.", "warnings": ["Nothing tests how far the two crystals would react in time, or whether this interface could be grown. Other faces, endings or oxygen contents can give very different values."], "caution": "Some of these results are doubtful; see the notes after them.", "substrate": {"formula": "LaSeF", "space_group": "P6_3/mmc", "lattice_lengths_A": [4.205, 4.205, 8.193], "face": "(0001)", "cells_in_the_ending": 2, "outer_planes_before_relaxing": "Se, La₂F₂ at 2.0 Å", "on_the_relaxed_bare_face": "each element's outermost atom lies at a depth of 0.0 Å for Se, 1.3 Å for F and 1.6 Å for La", "hse06_gap_eV": 2.45, "r2scan_rvv10_gap_without_spin_orbit_coupling_eV": 2.08, "spin_orbit_coupling_included": true, "bare_ionisation_energy_eV": 7.1, "bare_electron_affinity_eV": 4.66}, "film": {"formula": "Sb", "space_group": "R-3m", "lattice_lengths_A": [4.33, 4.33, 11.337], "face": "(0001)", "cells_in_the_ending": 1, "outer_planes_before_relaxing": "Sb, Sb at 1.5 Å", "note": "The lattice lengths are the unstrained crystal's, and the bare levels the strained film's.", "bare_work_function_eV": 4.04}, "fit": "2 cells of Sb(0001) on 2 of LaSeF(0001), with [1-210] along [2-1-10], in 30.6 Å² and 46 atoms; the film is strained by −2.9% and −2.9% in the plane and +3.9% along its normal", "values": {"electron_barrier_eV": -0.06, "hole_barrier_eV": 2.51, "work_of_separation_J_per_m2": 0.42, "shortest_distance_across_A": 3.18, "interface_dipole_eV": -0.55}, "standard_errors": {"electron_barrier_eV": 0.2, "hole_barrier_eV": 0.2, "interface_dipole_eV": 0.2}, "definitions": {"electron_barrier_eV": "The substrate's conduction edge less the Fermi level.", "hole_barrier_eV": "The Fermi level less the substrate's valence edge.", "work_of_separation_J_per_m2": "The energy to part the interface into two relaxed slabs, with the film still strained.", "shortest_distance_across_A": "The shortest distance between an atom of the substrate and one of the film.", "interface_dipole_eV": "How far joining raises the film's levels against the substrate's, from where a common vacuum level puts them.", "standard_errors": "Rough allowances for tied endings, a field in a slab, charge in r²SCAN's bands or a semimetal's gap on the k-mesh. They aren't statistical, and leave out the method's own error."}, "search": ["the learned potential PET-MAD, with D3's dispersion, relaxed 32 placings of 2 pairs of endings, and has a work of separation of 0.51 J/m² for this one", "LaSeF(0001) is made neutral by a partly filled outer plane, and ends, before relaxing and in 2 cells of its face, in Se, La₂F₂ at 2.0 Å", "Sb ends, before relaxing and in one cell of its face, in Sb, Sb at 1.5 Å"], "other_endings": ["in the same DFT with LaSeF ending in LaF, Se₂ at 2.0 Å, which ranks 0.07 J/m² behind: electron barrier 1.81 eV, hole barrier 0.64 eV, dipole +0.14 eV and work of separation 0.27 J/m², with a bare ionisation energy of 4.54 eV for LaSeF and Sb–F nearest across (its joined cell's furthest atom, of F, moved 0.81 Å)"], "bonding": "shortest distance across 3.18 Å (Sb–Se, the film's atom first); contacts within 1.17 times their covalent radii and 0.7 Å of both atoms' shortest: Sb–La 6.5 per nm² at 3.71–3.81 Å", "structure": {"cell_A": [[-2.103, 3.642, 0.0], [-6.308, -3.642, 0.0], [0.0, 0.0, 50.4]], "symbols": "Se La F La F Se Se La F La F Se Se La F La F Se Se La F La F Se Se La F La F Se Sb Sb Sb Sb Sb Sb Sb Sb Sb Sb Sb Sb Sb Sb Sb Sb", "substrate_atoms": 30, "positions_from_the_learned_potential_A": [[-8.28, 0.07, 7.47], [-2.01, 1.27, 9.05], [-2.37, -1.37, 8.75], [-6.41, 1.15, 9.5], [-6.21, -1.16, 9.39], [-0.07, -0.04, 11.36], [-4.14, 0.04, 11.33], [-4.21, 2.43, 13.4], [-2.1, 1.21, 13.4], [-6.31, -1.21, 13.4], [-4.21, -2.43, 13.4], [0.0, 0.0, 15.44], [-4.21, -0.0, 15.44], [-2.1, 1.21, 17.49], [-4.21, 2.43, 17.49], [-4.21, -2.43, 17.49], [-6.31, -1.21, 17.49], [0.0, 0.0, 19.54], [-4.21, -0.0, 19.54], [-4.21, 2.43, 21.59], [-2.1, 1.21, 21.59], [-6.31, -1.21, 21.59], [-4.21, -2.43, 21.59], [-6.26, -3.61, 23.68], [-4.26, -0.03, 23.65], [-2.17, 1.18, 25.54], [-4.1, 2.49, 25.66], [-4.16, -2.4, 25.81], [-6.49, -1.32, 26.12], [-4.13, 0.05, 27.47], [-6.26, -1.19, 42.93], [-6.25, 1.24, 41.37], [-4.16, 0.02, 38.95], [-4.16, 2.45, 37.39], [-6.26, 1.23, 35.04], [-4.15, 0.02, 33.47], [-6.28, -1.21, 31.18], [-6.38, 1.16, 29.55], [-4.15, 2.45, 42.93], [-2.05, 1.24, 41.37], [-8.36, 0.02, 38.95], [-6.26, -1.19, 37.39], [-2.05, 1.23, 35.04], [-8.37, 0.02, 33.49], [-4.15, 2.45, 30.91], [-1.96, 1.28, 29.42]], "relaxed_positions_A": [[-8.28, 0.07, 7.47], [-2.01, 1.27, 9.05], [-2.37, -1.37, 8.75], [-6.41, 1.15, 9.5], [-6.21, -1.16, 9.39], [-0.07, -0.04, 11.36], [-4.14, 0.04, 11.33], [-4.21, 2.43, 13.4], [-2.1, 1.21, 13.4], [-6.31, -1.21, 13.4], [-4.21, -2.43, 13.4], [0.0, 0.0, 15.44], [-4.21, 0.0, 15.44], [-2.1, 1.21, 17.49], [-4.21, 2.43, 17.49], [-4.21, -2.43, 17.49], [-6.31, -1.21, 17.49], [0.0, 0.0, 19.54], [-4.21, 0.0, 19.54], [-4.21, 2.43, 21.59], [-2.1, 1.21, 21.59], [-6.31, -1.21, 21.59], [-4.21, -2.43, 21.59], [-6.25, -3.61, 23.66], [-4.25, -0.03, 23.63], [-2.17, 1.18, 25.58], [-4.09, 2.49, 25.66], [-4.15, -2.4, 25.8], [-6.49, -1.32, 26.07], [-4.14, 0.03, 27.46], [-6.26, -1.19, 42.95], [-6.26, 1.24, 41.39], [-4.16, 0.02, 38.97], [-4.16, 2.45, 37.41], [-6.26, 1.23, 35.07], [-4.16, 0.02, 33.5], [-6.28, -1.2, 31.17], [-6.41, 1.15, 29.51], [-4.16, 2.45, 42.95], [-2.05, 1.24, 41.39], [-8.37, 0.02, 38.97], [-6.26, -1.19, 37.41], [-2.06, 1.23, 35.07], [-8.38, 0.01, 33.5], [-4.17, 2.44, 30.83], [-1.95, 1.3, 29.38]], "largest_force_eV_per_A": 0.037}, "notes_on_the_results": {"warnings": ["LaSeF's bare levels, and so the dipole, are those of its partly filled plane, and may be far from a real surface's. So may the line-up, where the crystals hardly bond.", "The Fermi level has reached r²SCAN's own conduction band, whose carriers hold it back, so the barriers are less sure. The edges are read just behind the relaxed atoms.", "A negative barrier's size isn't reliable, since the edges were corrected after the charge had settled, and the k-mesh misses the band's extremum. It means that there is little or no barrier, and that the other is about the gap.", "Sb has few states at its Fermi level, which its faces, strain or doping can therefore move, and it's calculated without spin–orbit coupling."]}, "run_times": ["structure search with the learned potential PET-MAD and D3 (46 atoms): 90 s on 16 vCPUs (Intel Xeon).", "r²SCAN+rVV10 potentials and edges of a bulk crystal in our DFT code (6 atoms): 6 s on 16 vCPUs (AMD EPYC).", "HSE06 band edges of a bulk crystal in our DFT code (6 atoms): 10 s on 16 vCPUs (AMD EPYC).", "r²SCAN+rVV10 relaxation of a slab in our DFT code, 5 runs (16 to 46 atoms): 23 to 106 s each on 16 vCPUs (AMD EPYC, Intel Xeon).", "r²SCAN+rVV10 single point of a slab in our DFT code, 5 runs (16 to 46 atoms): 84 to 751 s each on 16 vCPUs (Intel Xeon)."]}